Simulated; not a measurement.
{"series": "Clusters of 5 atoms on bare rutile TiO₂(110)", "what_changes": "the metal", "about": "These values are gathered from the members' own records, and the series may have further members that aren't given here. A pair of members is compared in the methods that have both. The methods disagree on it if two put it in opposite orders, each by more than any stated margin, and it's otherwise too close to tell if one is within that margin. Signs are counted likewise. A percentage is null where the mean size is within the margin. Agreement between methods doesn't show that they're right.", "quantities": [{"quantity": "heaped less flat, for the whole cluster (positive if flat is lower), in eV", "methods_and_checks": ["Slab DFT in our DFT code, on the lowest flat and heaped clusters that a search with learned potentials and DFT found. Each semilocal method relaxed those, and any hybrid's or VASP's values are single points. A positive binding is a gain. One that breaks or much stretches a bond of the slab counts as reacted, and is used only where no other was found, or where most clusters react. A cluster is heaped if an atom sits on top of others, or stands over 1.2 Å above one and clearly further from the slab, so an upright one counts. Any other is called flat, and can be tilted, puckered or even three-dimensional. Either may be a saddle. This method missed our own marks against measurements. In r²SCAN+rVV10, dimers' binding on metals had a median error of 47% (0.09 eV; always guessing the measured median gives 34%), too strong in 6 of 14, with the right sign in 10 of 11 changes over 0.1 eV. Lone atoms' binding, nearly all on metals, had a median error of 26% (0.53 eV; always guessing the measured median gives 15%), too strong in 21 of 26, with the right sign in 48 of 62 changes over 0.1 eV. Whether the flat cluster of six is the lower gave the observed wetting in 50 of 59 pairs, and wrongly said 'wets' in 9 and 'does not wet' in 0, while guessing that metals alone are wetted gets 50. No nitride, silica or passivated face was among these. The search can miss a form's lowest cluster, and the slab, its mesh or a sheet's cell can be too small. A search of twice the effort from another seed, on 25 random pairs whose surface mostly stays intact, ended over 0.1 eV lower for 8 of 129 structures and as much higher for 1 (by at most 1.2 eV, or 11% of that one's binding against free atoms). It found 6 forms that the first hadn't, and missed 3. With a denser mesh (and a metal one layer thicker) or a wider sheet, the binding per atom of 12 clusters of four against free atoms moved by at most 0.09 eV (2%). Heaped less flat moved by at most 0.11 eV (10% of its mean size), but for one case whose new search missed the lowest heap, by 2.0 eV."], "members": [{"member": "Ag", "note": "Its own record lists doubts.", "r²SCAN+rVV10": 0.57, "PBEsol": 0.44, "rev-vdW-DF2": 0.57}, {"member": "Au", "r²SCAN+rVV10": 0.33, "PBEsol": 0.05, "rev-vdW-DF2": 0.14}, {"member": "Bi", "r²SCAN+rVV10": -1.01, "PBEsol": -1.28, "rev-vdW-DF2": -1.07}, {"member": "Co", "note": "Its own record lists doubts.", "r²SCAN+rVV10": -0.12, "PBEsol": -1.12, "rev-vdW-DF2": -0.84}, {"member": "Cu", "note": "Its own record lists doubts.", "r²SCAN+rVV10": 0.68, "PBEsol": 0.54, "rev-vdW-DF2": 0.58}, {"member": "Fe", "note": "Its own record lists doubts.", "r²SCAN+rVV10": -0.53, "PBEsol": -0.54, "rev-vdW-DF2": -0.46}, {"member": "In", "note": "Its own record lists doubts.", "r²SCAN+rVV10": 0.57, "PBEsol": 0.36, "rev-vdW-DF2": 0.74}, {"member": "Ir", "r²SCAN+rVV10": -1.16, "PBEsol": -1.38, "rev-vdW-DF2": -1.17}, {"member": "Mg", "note": "Its own record lists doubts.", "r²SCAN+rVV10": -0.08, "PBEsol": -0.16, "rev-vdW-DF2": -0.15}, {"member": "Mo", "note": "Its flat form's atoms differ in height by 0.9 Å, so that form isn't a level layer. Its own record lists doubts.", "r²SCAN+rVV10": -1.55, "PBEsol": -1.65, "rev-vdW-DF2": -1.57}, {"member": "Nb", "note": "A reacted structure lies 1.0 eV lower in r²SCAN+rVV10. Its own record lists doubts.", "r²SCAN+rVV10": -1.08, "PBEsol": -0.99, "rev-vdW-DF2": -1.09}, {"member": "Ni", "note": "Its own record lists doubts.", "r²SCAN+rVV10": -0.28, "PBEsol": -0.96, "rev-vdW-DF2": -0.86}, {"member": "Pd", "note": "Its own record lists doubts.", "r²SCAN+rVV10": -1.06, "PBEsol": -1.0, "rev-vdW-DF2": -0.91}, {"member": "Pt", "note": "Its own record lists doubts.", "r²SCAN+rVV10": -0.67, "PBEsol": -0.71, "rev-vdW-DF2": -0.52}, {"member": "Re", "note": "Its own record lists doubts.", "r²SCAN+rVV10": -1.88, "PBEsol": -1.94, "rev-vdW-DF2": -1.69}, {"member": "Rh", "note": "Its own record lists doubts.", "r²SCAN+rVV10": -0.82, "PBEsol": -0.97, "rev-vdW-DF2": -1.12}, {"member": "Ru", "note": "Its own record lists doubts.", "r²SCAN+rVV10": -1.14, "PBEsol": -1.7, "rev-vdW-DF2": -1.55}, {"member": "Sb", "note": "Its own record lists doubts.", "r²SCAN+rVV10": -0.68, "PBEsol": -0.91, "rev-vdW-DF2": -0.74}, {"member": "Ta", "note": "A reacted structure lies 1.0 eV lower in r²SCAN+rVV10. Its own record lists doubts.", "r²SCAN+rVV10": -1.58, "PBEsol": -1.48, "rev-vdW-DF2": -1.55}, {"member": "Ti", "note": "A reacted structure lies 1.7 eV lower in r²SCAN+rVV10. Its own record lists doubts.", "r²SCAN+rVV10": -0.71}, {"member": "W", "note": "Its flat form's atoms differ in height by 1.0 Å, so that form isn't a level layer. Its own record lists doubts.", "r²SCAN+rVV10": -1.83, "PBEsol": -1.94, "rev-vdW-DF2": -1.86}, {"member": "Zn", "note": "Its flat form's atoms differ in height by 0.8 Å, so that form isn't a level layer. Its own record lists doubts.", "r²SCAN+rVV10": 0.07, "PBEsol": -0.06, "rev-vdW-DF2": 0.01}], "agreement": {"margin": 0.05, "all methods": {"on_each_member's_sign": {"agree": 19, "disagree": 1, "too_close_to_tell": 1}, "on_each_pair's_order": {"agree": 180, "disagree": 15, "too_close_to_tell": 15}}, "PBEsol against r²SCAN+rVV10": {"on_each_member's_sign": {"agree": 19, "disagree": 1, "too_close_to_tell": 1}, "on_each_pair's_order": {"agree": 184, "disagree": 11, "too_close_to_tell": 15}, "mean_difference": -0.198, "mean_absolute_difference_as_percent_of_the_mean_size": 26.3, "mean_absolute_difference_in_changes_between_members_as_percent_of_their_mean_size": 28.7}, "rev-vdW-DF2 against r²SCAN+rVV10": {"on_each_member's_sign": {"agree": 20, "disagree": 0, "too_close_to_tell": 1}, "on_each_pair's_order": {"agree": 185, "disagree": 8, "too_close_to_tell": 17}, "mean_difference": -0.0886, "mean_absolute_difference_as_percent_of_the_mean_size": 19.1, "mean_absolute_difference_in_changes_between_members_as_percent_of_their_mean_size": 26.9}}}, {"quantity": "binding per atom, against lone adatoms, in eV", "methods_and_checks": ["Slab DFT in our DFT code, on the lowest flat and heaped clusters that a search with learned potentials and DFT found. Each semilocal method relaxed those, and any hybrid's or VASP's values are single points. A positive binding is a gain. One that breaks or much stretches a bond of the slab counts as reacted, and is used only where no other was found, or where most clusters react. A cluster is heaped if an atom sits on top of others, or stands over 1.2 Å above one and clearly further from the slab, so an upright one counts. Any other is called flat, and can be tilted, puckered or even three-dimensional. Either may be a saddle. This method missed our own marks against measurements. In r²SCAN+rVV10, dimers' binding on metals had a median error of 47% (0.09 eV; always guessing the measured median gives 34%), too strong in 6 of 14, with the right sign in 10 of 11 changes over 0.1 eV. Lone atoms' binding, nearly all on metals, had a median error of 26% (0.53 eV; always guessing the measured median gives 15%), too strong in 21 of 26, with the right sign in 48 of 62 changes over 0.1 eV. Whether the flat cluster of six is the lower gave the observed wetting in 50 of 59 pairs, and wrongly said 'wets' in 9 and 'does not wet' in 0, while guessing that metals alone are wetted gets 50. No nitride, silica or passivated face was among these. The search can miss a form's lowest cluster, and the slab, its mesh or a sheet's cell can be too small. A search of twice the effort from another seed, on 25 random pairs whose surface mostly stays intact, ended over 0.1 eV lower for 8 of 129 structures and as much higher for 1 (by at most 1.2 eV, or 11% of that one's binding against free atoms). It found 6 forms that the first hadn't, and missed 3. With a denser mesh (and a metal one layer thicker) or a wider sheet, the binding per atom of 12 clusters of four against free atoms moved by at most 0.09 eV (2%). Heaped less flat moved by at most 0.11 eV (10% of its mean size), but for one case whose new search missed the lowest heap, by 2.0 eV."], "members": [{"member": "Ag", "note": "Its own record lists doubts.", "r²SCAN+rVV10": 1.07, "PBEsol": 1.07, "rev-vdW-DF2": 1.03}, {"member": "Al", "note": "The cluster that the energies use lies wholly beneath the slab's top layer, so they say nothing of how the metal binds to this surface or wets it. Its own record lists doubts.", "r²SCAN+rVV10": -0.43, "PBEsol": -0.66}, {"member": "Au", "r²SCAN+rVV10": 1.53, "PBEsol": 1.63, "rev-vdW-DF2": 1.48}, {"member": "Bi", "r²SCAN+rVV10": 1.32, "PBEsol": 1.56, "rev-vdW-DF2": 1.42}, {"member": "Co", "note": "In r²SCAN+rVV10 the lone adatom has sunk into the surface, while 5 of the 5 atoms of the cluster that the energies use lie over 1.5 Å higher. So its bindings against lone adatoms include the cost of bringing those up, and don't say how atoms bind when they meet on top of the surface. Its own record lists doubts.", "r²SCAN+rVV10": -0.03, "PBEsol": 0.01, "rev-vdW-DF2": 0.24}, {"member": "Cu", "note": "Its own record lists doubts.", "r²SCAN+rVV10": 0.8, "PBEsol": 0.67, "rev-vdW-DF2": 0.67}, {"member": "Fe", "note": "Its own record lists doubts.", "r²SCAN+rVV10": 0.59, "PBEsol": 0.55, "rev-vdW-DF2": 0.51}, {"member": "In", "note": "Its own record lists doubts.", "r²SCAN+rVV10": -0.36, "PBEsol": -0.41, "rev-vdW-DF2": -0.46}, {"member": "Ir", "r²SCAN+rVV10": 2.32}, {"member": "Mg", "note": "Its own record lists doubts.", "r²SCAN+rVV10": -0.21, "PBEsol": -0.28, "rev-vdW-DF2": -0.3}, {"member": "Mo", "note": "Its flat form's atoms differ in height by 0.9 Å, so that form isn't a level layer. Its own record lists doubts.", "r²SCAN+rVV10": 1.56, "PBEsol": 2.03}, {"member": "Nb", "note": "A reacted structure lies 1.0 eV lower in r²SCAN+rVV10. Its own record lists doubts.", "r²SCAN+rVV10": 0.81}, {"member": "Ni", "note": "Its own record lists doubts.", "r²SCAN+rVV10": 0.7, "rev-vdW-DF2": 0.65}, {"member": "Pd", "note": "Its own record lists doubts.", "r²SCAN+rVV10": 1.04, "PBEsol": 1.12, "rev-vdW-DF2": 0.99}, {"member": "Pt", "note": "Its own record lists doubts.", "r²SCAN+rVV10": 1.71, "PBEsol": 1.81, "rev-vdW-DF2": 1.61}, {"member": "Re", "note": "Its own record lists doubts.", "r²SCAN+rVV10": 2.44, "PBEsol": 2.45, "rev-vdW-DF2": 2.23}, {"member": "Rh", "note": "Its own record lists doubts.", "r²SCAN+rVV10": 1.18, "PBEsol": 1.39, "rev-vdW-DF2": 1.31}, {"member": "Ru", "note": "Its own record lists doubts.", "r²SCAN+rVV10": 1.67, "PBEsol": 1.72, "rev-vdW-DF2": 1.67}, {"member": "Sb", "note": "Its own record lists doubts.", "r²SCAN+rVV10": 1.19, "PBEsol": 1.15, "rev-vdW-DF2": 1.07}, {"member": "Ta", "note": "A reacted structure lies 1.0 eV lower in r²SCAN+rVV10. Its own record lists doubts.", "r²SCAN+rVV10": 1.29}, {"member": "Ti", "note": "A reacted structure lies 1.7 eV lower in r²SCAN+rVV10. Its own record lists doubts.", "r²SCAN+rVV10": -0.38}, {"member": "W", "note": "Its flat form's atoms differ in height by 1.0 Å, so that form isn't a level layer. Its own record lists doubts.", "r²SCAN+rVV10": 1.91, "PBEsol": 2.16, "rev-vdW-DF2": 1.95}, {"member": "Zn", "note": "Its flat form's atoms differ in height by 0.8 Å, so that form isn't a level layer. Its own record lists doubts.", "r²SCAN+rVV10": 0.64, "PBEsol": 0.65, "rev-vdW-DF2": 0.35}]}, {"quantity": "energy per atom over the bulk metal, in eV", "methods_and_checks": ["Slab DFT in our DFT code, on the lowest flat and heaped clusters that a search with learned potentials and DFT found. Each semilocal method relaxed those, and any hybrid's or VASP's values are single points. A positive binding is a gain. One that breaks or much stretches a bond of the slab counts as reacted, and is used only where no other was found, or where most clusters react. A cluster is heaped if an atom sits on top of others, or stands over 1.2 Å above one and clearly further from the slab, so an upright one counts. Any other is called flat, and can be tilted, puckered or even three-dimensional. Either may be a saddle. This method missed our own marks against measurements. In r²SCAN+rVV10, dimers' binding on metals had a median error of 47% (0.09 eV; always guessing the measured median gives 34%), too strong in 6 of 14, with the right sign in 10 of 11 changes over 0.1 eV. Lone atoms' binding, nearly all on metals, had a median error of 26% (0.53 eV; always guessing the measured median gives 15%), too strong in 21 of 26, with the right sign in 48 of 62 changes over 0.1 eV. Whether the flat cluster of six is the lower gave the observed wetting in 50 of 59 pairs, and wrongly said 'wets' in 9 and 'does not wet' in 0, while guessing that metals alone are wetted gets 50. No nitride, silica or passivated face was among these. The search can miss a form's lowest cluster, and the slab, its mesh or a sheet's cell can be too small. A search of twice the effort from another seed, on 25 random pairs whose surface mostly stays intact, ended over 0.1 eV lower for 8 of 129 structures and as much higher for 1 (by at most 1.2 eV, or 11% of that one's binding against free atoms). It found 6 forms that the first hadn't, and missed 3. With a denser mesh (and a metal one layer thicker) or a wider sheet, the binding per atom of 12 clusters of four against free atoms moved by at most 0.09 eV (2%). Heaped less flat moved by at most 0.11 eV (10% of its mean size), but for one case whose new search missed the lowest heap, by 2.0 eV."], "members": [{"member": "Ag", "note": "Its own record lists doubts.", "r²SCAN+rVV10": 1.03, "PBEsol": 1.08, "rev-vdW-DF2": 0.92}, {"member": "Al", "note": "The cluster that the energies use lies wholly beneath the slab's top layer, so they say nothing of how the metal binds to this surface or wets it. Its own record lists doubts.", "r²SCAN+rVV10": -0.87, "PBEsol": -0.73}, {"member": "Au", "r²SCAN+rVV10": 1.25, "PBEsol": 1.28, "rev-vdW-DF2": 1.13}, {"member": "Co", "note": "Its own record lists doubts.", "r²SCAN+rVV10": 1.55, "PBEsol": 1.73, "rev-vdW-DF2": 1.63}, {"member": "Cu", "note": "Its own record lists doubts.", "r²SCAN+rVV10": 1.23, "PBEsol": 1.26, "rev-vdW-DF2": 1.1}, {"member": "Fe", "note": "Its own record lists doubts.", "r²SCAN+rVV10": 1.47, "PBEsol": 1.74, "rev-vdW-DF2": 1.63}, {"member": "Ir", "r²SCAN+rVV10": 2.59, "PBEsol": 2.63}, {"member": "Mg", "note": "Its own record lists doubts.", "r²SCAN+rVV10": -0.44, "PBEsol": -0.34, "rev-vdW-DF2": -0.5}, {"member": "Mo", "note": "Its flat form's atoms differ in height by 0.9 Å, so that form isn't a level layer. Its own record lists doubts.", "r²SCAN+rVV10": 2.0, "PBEsol": 1.92, "rev-vdW-DF2": 1.88}, {"member": "Nb", "note": "A reacted structure lies 1.0 eV lower in r²SCAN+rVV10. Its own record lists doubts.", "r²SCAN+rVV10": 1.23, "PBEsol": 1.27, "rev-vdW-DF2": 1.22}, {"member": "Ni", "note": "Its own record lists doubts.", "r²SCAN+rVV10": 1.5, "PBEsol": 1.57, "rev-vdW-DF2": 1.47}, {"member": "Pd", "note": "Its own record lists doubts.", "r²SCAN+rVV10": 1.4, "PBEsol": 1.47, "rev-vdW-DF2": 1.36}, {"member": "Pt", "note": "Its own record lists doubts.", "r²SCAN+rVV10": 1.83, "PBEsol": 1.89, "rev-vdW-DF2": 1.76}, {"member": "Re", "note": "Its own record lists doubts.", "r²SCAN+rVV10": 2.77, "PBEsol": 2.73, "rev-vdW-DF2": 2.64}, {"member": "Rh", "note": "Its own record lists doubts.", "r²SCAN+rVV10": 1.96, "PBEsol": 2.09, "rev-vdW-DF2": 1.96}, {"member": "Ru", "note": "Its own record lists doubts.", "r²SCAN+rVV10": 2.42, "PBEsol": 2.52, "rev-vdW-DF2": 2.41}, {"member": "Ta", "note": "A reacted structure lies 1.0 eV lower in r²SCAN+rVV10. Its own record lists doubts.", "r²SCAN+rVV10": 1.51, "PBEsol": 1.48, "rev-vdW-DF2": 1.42}, {"member": "Ti", "note": "A reacted structure lies 1.7 eV lower in r²SCAN+rVV10. Its own record lists doubts.", "r²SCAN+rVV10": 0.01}, {"member": "W", "note": "Its flat form's atoms differ in height by 1.0 Å, so that form isn't a level layer. Its own record lists doubts.", "r²SCAN+rVV10": 2.52, "PBEsol": 2.35, "rev-vdW-DF2": 2.29}, {"member": "Zn", "note": "Its flat form's atoms differ in height by 0.8 Å, so that form isn't a level layer. Its own record lists doubts.", "r²SCAN+rVV10": 0.65, "PBEsol": 0.68, "rev-vdW-DF2": 0.46}]}]}